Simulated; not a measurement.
{"capacitor": "A film of wurtzite Al₀.₆₇Sc₀.₃₃N (0001), 8 cation planes thick, at the polar bulk's lattice, between Pt(111) electrodes", "model": "It's a periodic stack at 0 K, which starts as one domain with abrupt, coherent interfaces, though the search may move their outermost anions. One slab of the electrode joins the film's top to the next image's bottom, which shorts the capacitor. The cell's area is 27.6 Å², each plane has 3 of the film's cations, and the electrodes are strained onto it. The alloy is one ordered arrangement, with the same composition in every layer, and its rarer cations in zigzag chains of neighbours across the film, so its gap can differ from a random alloy's. Unless a change is named, the film starts stoichiometric, in whole bilayers. Polarisation is counted from the flat, layered form's, so it points to the metal-polar face.", "method": "Plane-wave PAW DFT in VASP 6.6.1 at 520 eV, with 6 irreducible k-points, Gaussian smearing of 0.15 eV and no spin. For each face the learned potential PET-MAD proposed structures, from a basin-hopping search of the registry and the outermost atoms' places, at one orientation of the electrode. Where it found several low ones, they were ranked by three DFT steps each, in a film of 6 cation planes whose middle was held as in the bulk. The whole stack's atoms and its third cell vector were then relaxed in r²SCAN+rVV10, with PET-MAD proposing the steps. Every other method is a single point on that structure. A barrier is the distance from the Fermi level to the film's band edge, extrapolated to its outermost cations along the straight line of the electrostatic potential at its middle's atoms, whose slope is the field. In a polar (001) fluorite that line is fitted with a tail from each face, which falls to 31% a plane, so its field is the one that the middle would have without the faces' distortions. r²SCAN+rVV10's edges are those of a crystal that repeats the film's middle, on a Γ-centred mesh and without spin–orbit coupling. Each other method's edges are those, moved by its difference from r²SCAN+rVV10 in the bulk. r²SCAN+rVV10, PBEsol, LDA and RPBE, whose gaps are too small, are each self-consistent in the whole stack, as is TASK, whose gap is wider. The values with HSE06's edges keep r²SCAN+rVV10's potential and Fermi level in the stack. Here HSE06 is also self-consistent in the whole stack, electrode included, on a coarser mesh of 2 irreducible k-points. Its difference from r²SCAN+rVV10 on that mesh is added to r²SCAN+rVV10's values on the usual one. A hybrid isn't reliable in metals, so neither HSE06 value is a reference for the other. As a second code, Quantum ESPRESSO 7.5 repeats PBEsol on the same structure and k-points, with PseudoDojo's norm-conserving pseudopotentials at 84 Ry.", "known_errors": "These ideal interfaces miss our marks against measured ones, which are rough, oxidised and full of defects. Our 52 barriers with HSE06's edges are a mean of 0.6 eV (28%) off, counting three that we couldn't calculate as wholly wrong, and their changes between electrodes 0.47 eV (94%), with 71% of signs right. In GaN the Fermi level always came out too near the valence band, by up to 1.2 eV. In our own tests, HSE06 in the whole stack differed from its edges alone by a mean of 0.15 eV, and by up to 0.7 (25%). An electrode twice as thick moved two stacks' barriers by up to 0.07 eV (3%), and Quantum ESPRESSO matched VASP's PBEsol barriers to a mean of 0.01 eV (under 1%). Faces of nearly the same energy can have very different barriers, and the search can miss a lower one. Between HfO₂, Hf₀.₅Zr₀.₅O₂ and ZrO₂ on one electrode, beyond the usual shift between those films, 30% of the barriers differed by over 0.25 eV (14% of their mean), and the worst by 2.5 eV, which can reverse the change on switching. So such a difference may come from the face that was found, and not from the film or electrode.", "numerical_checks": "The relaxation took 3 DFT points, and left a largest force of 0.023 eV/Å. A single point with spin ended with moments of up to 0.19 µB, on Pt, and an energy 0.010 eV a cell lower. A finer k-mesh moves PBEsol's barriers by up to 0.013 eV (0.5% of its gap), and the voltage across the film from 0.333 to 0.331 V (by 1%). Spin moves r²SCAN+rVV10's barriers by up to 0.003 eV (0.1% of its gap), and the voltage across the film from 0.352 to 0.353 V (by 0%).", "the_film's_bulk": {"lattice": "stress-free", "atoms_in_its_cell": 12, "that_cell's_r²SCAN+rVV10_edges_A": [5.636, 5.657, 4.96], "angles_deg": [90.0, 90.0, 119.9], "gaps_eV": {"r²SCAN+rVV10": 3.28, "PBEsol": 2.8, "LDA": 2.75, "RPBE": 2.94, "TASK": 3.93, "HSE06": 4.2}, "the_polar_phase's_r²SCAN+rVV10_polarisation_across_the_film_uC_per_cm2": 106.3, "its_PBEsol_optical_permittivity": 5.7}, "the_electrodes": {"crystal": "fcc Pt", "face": "Pt(111)", "r²SCAN+rVV10_bulk_a_b_c_A": [3.935, 3.935, 3.935], "principal_strains_to_fit_the_film_percent": [1.8, 1.3], "atomic_planes": 5, "atoms_in_its_first_plane": {"Pt": 4}}, "outcome_polarised_upwards": "It stays polar, with 102% of the bulk's polarisation across its middle.", "barriers_at_the_bottom_and_top_eV": {"HSE06's edges on r²SCAN+rVV10's line-up": {"for_electrons": [2.21, 2.56], "for_holes": [2.05, 1.7]}, "r²SCAN+rVV10": {"for_electrons": [1.87, 2.22], "for_holes": [1.47, 1.12]}, "PBEsol": {"for_electrons": [1.55, 1.88], "for_holes": [1.31, 0.97]}, "LDA": {"for_electrons": [1.52, 1.83], "for_holes": [1.29, 0.98]}, "RPBE": {"for_electrons": [1.66, 1.98], "for_holes": [1.34, 1.02]}, "TASK": {"for_electrons": [2.36, 2.73], "for_holes": [1.63, 1.26]}, "HSE06 in the whole stack": {"for_electrons": [2.46, 2.73], "for_holes": [1.79, 1.53]}, "PBEsol in Quantum ESPRESSO": {"for_electrons": [1.56, 1.89], "for_holes": [1.3, 0.98]}}, "upward_field_in_the_film_MV_per_cm": {"r²SCAN+rVV10": 2.0, "PBEsol": 1.9, "LDA": 1.8, "RPBE": 1.9, "TASK": 2.1, "HSE06 in the whole stack": 1.5, "PBEsol in Quantum ESPRESSO": 1.9}, "barriers_on_the_coarser_mesh_eV": {"r²SCAN+rVV10": {"for_electrons": [1.88, 2.22], "for_holes": [1.47, 1.12]}, "HSE06": {"for_electrons": [2.47, 2.73], "for_holes": [1.79, 1.52]}}, "run_times": ["search for an interface's structure with the learned potential PET-MAD, 2 runs (44 atoms): 231 to 263 s each on 32 vCPUs (AMD EPYC, Intel Xeon).", "first relaxation of a capacitor with the learned potential PET-MAD, 8 runs (56 to 68 atoms): 16 to 23 s each on 8 vCPUs (AMD EPYC, Intel Xeon).", "PBEsol single points of a capacitor, and of a crystal that repeats its film's middle, in Quantum ESPRESSO (68 atoms): 757 s on 32 vCPUs (Intel Xeon)."]}